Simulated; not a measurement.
{"formula": "YCoB4", "space_group": "I4/mmm", "property": "orbital make-up of the electronic states", "method": {"name": "r²SCAN, with Löwdin's projections of the states", "program": "our DFT code", "known_error": "In our tests on 61 crystals, our DFT code and VASP agreed within 0.05 eV on a centre and 1 point on a share nine times in ten, but another choice of orbitals often changes a share by 10 to 60% of itself, and typically moves a centre by 0.1 eV, or by 0.3 for an early metal's d and 0.7 for a metal's p."}, "notes": ["Our DFT code projects the states on free atoms' orbitals, made orthogonal by Löwdin's method, and our own script averages over energy, so counts and shares are approximate.", "A shell's centre is the mean energy of the middle 80% of its filled states, over all its element's atoms, and its marks are the means around their 10% and 90% points. Its count includes its share of the bonds, so a formally empty shell has one too.", "Energies are from the Fermi level, and states are counted down to −12 eV, or −17 for Y 4d and B 2p. A shell may have gaps between its marks, so its centre is a mean and needn't be a level. Weight in a distant band can pull a mark far out, and the centre too.", "Densities of states are of both spins, and are converged to about 5%, except beside narrow peaks and in dips. Those at the Fermi level are averaged over about 0.1 eV, so beside a steep edge they take in its tail.", "The rest of the states lies in shells that aren't named, such as most elements' outer s, or in no orbital, as between the atoms. Most metals' empty p shells aren't projected on, so their neighbours' counts and shares take in part of that weight.", "The d shell of Y is wide enough to take in part of the neighbours' states, so its weight in the filled states and at the Fermi level can be too high."], "values": {"filled_shells": {"Y 4d": {"electrons_per_atom": 1.9, "centre_eV": -3.78, "lower_mark_eV": -9.2, "upper_mark_eV": -0.8}, "Co 3d": {"electrons_per_atom": 7.7, "centre_eV": -1.92, "lower_mark_eV": -4.0, "upper_mark_eV": -0.6}, "B 2p": {"electrons_per_atom": 2.5, "centre_eV": -4.52, "lower_mark_eV": -9.8, "upper_mark_eV": -1.2}}, "states_at_the_fermi_level_per_eV_per_atom": 0.22, "mean_states_per_eV_per_atom_in_ranges_from_the_fermi_level": {"−1.5 to 0 eV": 0.57, "−0.3 to 0 eV": 0.3, "0 to 0.3 eV": 0.21, "0 to 1.5 eV": 0.24}, "shares_at_the_fermi_level_percent": {"Co 3d": 56, "B 2p": 28, "Y 4d": 13, "the rest": 4}, "states_at_the_fermi_level_per_eV_per_atom_of_its_element": {"Y 4d": 0.17, "Co 3d": 0.74, "B 2p": 0.092}}, "structure": {"cell": {"a": 7.52, "c": 8.431}, "sites": [["Y", "4d", 0, 0.5, 0.25], ["Y", "4e", 0, 0, 0.2921], ["Co", "8i", 0.2261, 0, 0], ["B", "16l", 0.223, 0.3879, 0], ["B", "16m", 0.2298, 0.2298, 0.1505]], "relaxed_in": "r²SCAN", "starting_structure": "a guess, made by putting other elements into another crystal's structure, and relaxing or resizing it with learned potentials"}, "ground_state": {"method": "r²SCAN", "program": "our DFT code", "energy_above_hull_meV_per_atom": 0, "magnetic_order": "none"}, "notes_on_the_results": {"notes": ["Within 1.5 eV of the Fermi level the density of states, per eV and atom and averaged over about 0.1 eV, is highest (0.97) at −1.10 eV. It stays above half of that from −1.98 to −0.58 eV, which reaches beyond those 1.5 eV. Within 1.5 eV of the Fermi level it is lowest (0.16) at +0.50 eV."]}, "run_times": {"this_property": ["Our DFT code, r²SCAN single point with density of states (24 atoms, 7×7×7 k-mesh, 13×13×13 k-mesh for the density of states): 1.7 min on 16 vCPUs (Intel Xeon)."]}}